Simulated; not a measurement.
{"material": "Pnma PbBr₂(001) on Pnnm InS(010)", "family": "junctions of semiconductors and insulators", "design": {"substrate": "InS", "film": "PbBr2", "fit": 1}, "method": "One abrupt interface between two stoichiometric slabs in vacuum, at 0 K, with the film strained to the substrate. Indices are on the axes of each space group's standard setting. Each crystal was relaxed beforehand in r²SCAN+rVV10 in VASP. The learned potential PET-MAD ranked its faces and endings, and with D3 chose the arrangement, and but for magnetic metals and some other magnets set the film's thinning and inner displacements and each slab's far face, which DFT holds as they are. r²SCAN+rVV10 in our DFT code (PAW, 480 eV, dipole correction) relaxed up to 6 Å on each side of the interface, and the same atoms of each slab alone, for up to three pairs of endings. The values are those of the pair with the highest work of separation less the cost of its two cuts, which is the potential's less what the bare slabs gain in DFT. Band edges are those of the unstrained bulk crystals in HSE06, plus any spin–orbit shift, lined up by the atoms' potentials in each slab's middle, and followed to the interface along any field there. The spin–orbit shifts of PbBr₂ are HSE06's own, on that build. They're how far the whole zone's edges move, against the mean potential, when the coupling is turned on. The spin–orbit shifts of InS are from r²SCAN in VASP.", "check_against_measurements": {"summary": "The valence offsets were compared with published measurements on 103 pairs, whatever face was measured, and the conduction offsets on 40, many of them derived from measured gaps. They were 0.91 and 0.93 eV off (root mean square). Half of the valence offsets were within 0.38 eV, but 19 missed by over 1 eV, and the worst by 3.9 eV. Sorted afterwards, those with a face that is said to be made neutral by a partly filled plane, or with a warning of a field, did no better than predicting no change, and those with a gap of over 6 eV were about 1.2 eV off. The work and the dipole are unchecked. About a fifth of the library was added after this comparison: most of its magnets, ordered alloys and semimetals, every crystal of over 24 atoms, and those with Pr, Nd or a noble gas.", "properties": {"valence offset": {"bar": "missed, with a mean error in a change of 0.92 eV, against a bar of 0.35 and 1.76 for predicting no change", "least_change_taken_as_resolved": "0.95 eV"}, "conduction offset": {"bar": "missed, with a mean error in a change of 0.70 eV, against a bar of 0.35 and 1.42 for predicting no change", "least_change_taken_as_resolved": "0.95 eV"}}}, "warnings": ["Nothing tests how far the two crystals would react in time, or whether this interface could be grown. Other faces, endings or oxygen contents can give very different values."], "caution": "Some of these results are doubtful; see the notes after them.", "substrate": {"formula": "InS", "space_group": "Pnnm", "lattice_lengths_A": [4.488, 10.7, 3.954], "face": "(010)", "cells_in_the_ending": 1, "outer_planes_before_relaxing": "S, In at 0.4 Å, In at 2.9 Å", "on_the_relaxed_bare_face": "each element's outermost atom lies at a depth of 0.0 Å for S and 1.0 Å for In", "hse06_gap_eV": 1.83, "r2scan_rvv10_gap_without_spin_orbit_coupling_eV": 1.48, "spin_orbit_coupling_included": true, "bare_ionisation_energy_eV": 6.87, "bare_electron_affinity_eV": 5.04}, "film": {"formula": "PbBr2", "space_group": "Pnma", "lattice_lengths_A": [8.011, 4.732, 9.574], "face": "(001)", "cells_in_the_ending": 1, "outer_planes_before_relaxing": "Br, PbBr at 0.7 Å, PbBr at 2.4 Å", "on_the_relaxed_bare_face": "each element's outermost atom lies at a depth of 0.0 Å for Br and 1.0 Å for Pb", "note": "The lattice lengths are the unstrained crystal's, and the bare levels the strained film's.", "hse06_gap_eV": 3.39, "r2scan_rvv10_gap_without_spin_orbit_coupling_eV": 3.55, "spin_orbit_coupling_included": true, "bare_ionisation_energy_eV": 6.77, "bare_electron_affinity_eV": 3.38}, "fit": "2 cells of PbBr₂(001) on 4 of InS(010), with [110] along [100], in 71.0 Å² and 128 atoms; the film is strained by −2.2% and −4.2% in the plane and +3.5% along its normal", "values": {"valence_offset_eV": -1.28, "conduction_offset_eV": 0.28, "work_of_separation_J_per_m2": 0.36, "shortest_distance_across_A": 2.79, "interface_dipole_eV": -1.38, "alignment": "straddling (type I), with the lower conduction edge in InS and the higher valence edge in InS"}, "standard_errors": {}, "definitions": {"valence_offset_eV": "The film's valence edge less the substrate's.", "conduction_offset_eV": "The film's conduction edge less the substrate's.", "work_of_separation_J_per_m2": "The energy to part the interface into two relaxed slabs, with the film still strained.", "shortest_distance_across_A": "The shortest distance between an atom of the substrate and one of the film.", "interface_dipole_eV": "How far joining raises the film's levels against the substrate's, from where a common vacuum level puts them."}, "search": ["the learned potential PET-MAD, with D3's dispersion, relaxed 32 placings, and has a work of separation of 0.34 J/m² for this one", "InS ends, before relaxing and in one cell of its face, in S, In at 0.4 Å, In at 2.9 Å", "PbBr₂ ends, before relaxing and in one cell of its face, in Br, PbBr at 0.7 Å, PbBr at 2.4 Å"], "other_endings": [], "bonding": "shortest distance across 2.79 Å (Br–In, the film's atom first); contacts within 1.17 times their covalent radii and 0.7 Å of both atoms' shortest: Br–In 4.2 per nm² at 2.79–2.91 Å, Pb–S 1.4 per nm² at 2.92 Å", "structure": {"cell_A": [[0.0, 8.975, 0.0], [-7.909, -4.488, 0.0], [0.0, 0.0, 60.48]], "symbols": "S In In S S In In S S In In S S In In S S In In S S In In S S In In S S In In S S In In S S In In S S In In S S In In S S In In S S In In S S In In S S In In S S In In S S In In S S In In S S In In S Br Pb Br Br Pb Br Br Pb Br Br Pb Br Br Pb Br Br Pb Br Br Pb Br Br Pb Br Br Pb Br Br Pb Br Br Pb Br Br Pb Br Br Pb Br Br Pb Br Br Pb Br Br Pb Br", "substrate_atoms": 80, "positions_from_the_learned_potential_A": [[-1.99, 1.84, 7.28], [-3.97, 0.79, 8.27], [-3.95, 3.92, 10.7], [-1.98, 2.33, 11.03], [-3.95, 0.08, 13.13], [-1.98, 1.68, 13.49], [-1.98, 2.8, 16.04], [-3.95, 4.4, 16.4], [-1.98, 2.16, 18.48], [-3.95, 0.56, 18.84], [-3.95, 3.93, 21.39], [-1.98, 2.33, 21.75], [-3.95, 0.08, 23.83], [-1.98, 1.68, 24.19], [-1.98, 2.8, 26.74], [-3.95, 4.4, 27.1], [-1.95, 2.21, 29.16], [-3.94, 0.67, 29.47], [-3.99, 3.64, 32.06], [-1.98, 2.21, 32.47], [-1.99, 6.33, 7.28], [-3.97, 5.27, 8.27], [-3.95, -0.56, 10.7], [-1.98, 6.82, 11.03], [-3.95, 4.57, 13.13], [-1.98, 6.17, 13.49], [-1.98, 7.29, 16.04], [-3.95, -0.08, 16.4], [-1.98, 6.65, 18.48], [-3.95, 5.05, 18.84], [-3.95, -0.56, 21.39], [-1.98, 6.82, 21.75], [-3.95, 4.57, 23.83], [-1.98, 6.17, 24.19], [-1.98, 7.29, 26.74], [-3.95, -0.08, 27.1], [-1.99, 6.6, 29.25], [-3.97, 4.99, 29.57], [-3.9, -0.82, 31.73], [-2.03, 7.46, 33.17], [-5.95, -2.65, 7.28], [-0.02, 0.79, 8.27], [-7.91, -0.56, 10.7], [-5.93, -2.16, 11.03], [0.0, 0.08, 13.13], [-5.93, -2.8, 13.49], [-5.93, -1.68, 16.04], [0.0, 4.4, 16.4], [-5.93, -2.33, 18.48], [0.0, 0.56, 18.84], [0.0, 3.93, 21.39], [-5.93, -2.16, 21.75], [0.0, 0.08, 23.83], [-5.93, -2.8, 24.19], [-5.93, -1.68, 26.74], [0.0, 4.4, 27.1], [-5.91, -2.35, 29.15], [-7.89, -3.9, 29.53], [-7.83, -0.78, 32.18], [-5.76, -2.14, 32.48], [-5.95, 1.84, 7.28], [-0.02, 5.27, 8.27], [-7.91, 3.92, 10.7], [-5.93, 2.33, 11.03], [0.0, 4.57, 13.13], [-5.93, 1.68, 13.49], [-5.93, 2.8, 16.04], [0.0, 8.89, 16.4], [-5.93, 2.16, 18.48], [0.0, 5.05, 18.84], [0.0, 8.42, 21.39], [-5.93, 2.33, 21.75], [0.0, 4.57, 23.83], [-5.93, 1.68, 24.19], [-5.93, 2.8, 26.74], [0.0, 8.89, 27.1], [-5.97, 2.17, 29.18], [-0.01, 4.98, 29.62], [-0.05, 8.48, 32.08], [-6.08, 2.36, 32.6], [-5.86, 0.0, 53.2], [-4.76, -2.65, 52.18], [-6.39, 3.62, 52.62], [-3.3, 4.32, 50.54], [-4.88, 1.68, 50.87], [-3.86, -1.11, 49.89], [-5.86, 4.44, 48.02], [-2.88, 5.05, 47.35], [-5.22, 1.04, 47.24], [-4.39, -2.0, 45.6], [-6.72, 2.97, 45.49], [-3.75, 3.58, 44.83], [-5.73, 0.22, 43.06], [-4.75, -2.64, 42.4], [-6.37, 3.62, 42.28], [-3.25, 4.41, 40.65], [-4.86, 1.69, 40.53], [-3.88, -1.18, 39.86], [-5.93, 4.72, 38.04], [-3.08, 5.31, 37.43], [-4.93, 1.29, 37.48], [-4.5, -1.73, 35.74], [-6.56, 2.72, 35.48], [-3.8, 3.92, 34.88], [-1.9, 6.73, 53.2], [-0.81, 4.08, 52.18], [-2.43, 1.37, 52.62], [-7.25, -2.41, 50.54], [-0.93, 8.41, 50.87], [-7.82, 1.13, 49.89], [-1.91, 2.2, 48.02], [-6.84, -1.68, 47.35], [-1.27, 7.77, 47.24], [-0.44, 4.73, 45.6], [-2.77, 0.72, 45.49], [-7.7, -3.15, 44.83], [-1.78, 6.95, 43.06], [-0.8, 4.1, 42.4], [-2.42, 1.37, 42.28], [-7.2, -2.32, 40.65], [-0.91, 8.42, 40.53], [-7.82, 1.09, 39.88], [-1.61, 2.46, 37.68], [-6.64, -1.35, 37.68], [-1.21, 7.7, 37.2], [-0.05, 4.58, 34.82], [-2.47, 0.7, 35.13], [-7.55, -3.61, 34.6]], "relaxed_positions_A": [[-1.99, 1.84, 7.28], [-3.97, 0.79, 8.27], [-3.95, 3.92, 10.7], [-1.98, 2.33, 11.03], [-3.95, 0.08, 13.13], [-1.98, 1.68, 13.49], [-1.98, 2.8, 16.04], [-3.95, 4.4, 16.4], [-1.98, 2.16, 18.48], [-3.95, 0.56, 18.84], [-3.95, 3.93, 21.39], [-1.98, 2.33, 21.75], [-3.95, 0.08, 23.83], [-1.98, 1.68, 24.19], [-1.98, 2.8, 26.74], [-3.95, 4.4, 27.1], [-1.94, 2.22, 29.16], [-3.94, 0.68, 29.47], [-3.98, 3.63, 32.04], [-1.98, 2.19, 32.48], [-1.99, 6.33, 7.28], [-3.97, 5.27, 8.27], [-3.95, -0.56, 10.7], [-1.98, 6.82, 11.03], [-3.95, 4.57, 13.13], [-1.98, 6.17, 13.49], [-1.98, 7.29, 16.04], [-3.95, -0.08, 16.4], [-1.98, 6.65, 18.48], [-3.95, 5.05, 18.84], [-3.95, -0.56, 21.39], [-1.98, 6.82, 21.75], [-3.95, 4.57, 23.83], [-1.98, 6.17, 24.19], [-1.98, 7.29, 26.74], [-3.95, -0.08, 27.1], [-1.98, 6.6, 29.25], [-3.97, 4.99, 29.56], [-3.88, -0.86, 31.69], [-2.02, 7.44, 33.16], [-5.95, -2.65, 7.28], [-0.02, 0.79, 8.27], [-7.91, -0.56, 10.7], [-5.93, -2.16, 11.03], [0.0, 0.08, 13.13], [-5.93, -2.8, 13.49], [-5.93, -1.68, 16.04], [0.0, 4.4, 16.4], [-5.93, -2.33, 18.48], [0.0, 0.56, 18.84], [0.0, 3.93, 21.39], [-5.93, -2.16, 21.75], [0.0, 0.08, 23.83], [-5.93, -2.8, 24.19], [-5.93, -1.68, 26.74], [0.0, 4.4, 27.1], [-5.91, -2.34, 29.15], [-7.89, -3.9, 29.53], [-7.82, -0.81, 32.16], [-5.75, -2.15, 32.5], [-5.95, 1.84, 7.28], [-0.02, 5.27, 8.27], [-7.91, 3.92, 10.7], [-5.93, 2.33, 11.03], [0.0, 4.57, 13.13], [-5.93, 1.68, 13.49], [-5.93, 2.8, 16.04], [0.0, 8.89, 16.4], [-5.93, 2.16, 18.48], [0.0, 5.05, 18.84], [0.0, 8.42, 21.39], [-5.93, 2.33, 21.75], [0.0, 4.57, 23.83], [-5.93, 1.68, 24.19], [-5.93, 2.8, 26.74], [0.0, 8.89, 27.1], [-5.97, 2.18, 29.19], [-0.01, 4.97, 29.61], [-0.03, 8.46, 32.07], [-6.07, 2.34, 32.62], [-5.85, 0.03, 53.17], [-4.76, -2.62, 52.16], [-6.38, 3.64, 52.59], [-3.29, 4.34, 50.51], [-4.87, 1.71, 50.85], [-3.86, -1.09, 49.86], [-5.85, 4.46, 47.99], [-2.87, 5.08, 47.33], [-5.21, 1.06, 47.21], [-4.38, -1.97, 45.57], [-6.72, 2.99, 45.46], [-3.74, 3.6, 44.8], [-5.72, 0.24, 43.04], [-4.75, -2.61, 42.37], [-6.36, 3.64, 42.26], [-3.24, 4.44, 40.62], [-4.85, 1.71, 40.51], [-3.88, -1.16, 39.85], [-5.93, 4.7, 38.05], [-3.08, 5.29, 37.41], [-4.95, 1.26, 37.47], [-4.5, -1.76, 35.72], [-6.57, 2.7, 35.47], [-3.81, 3.89, 34.89], [-1.9, 6.76, 53.17], [-0.8, 4.11, 52.16], [-2.42, 1.4, 52.59], [-7.24, -2.39, 50.51], [-0.92, 8.44, 50.85], [-7.81, 1.15, 49.86], [-1.9, 2.22, 47.99], [-6.83, -1.65, 47.33], [-1.26, 7.8, 47.21], [-0.43, 4.76, 45.57], [-2.76, 0.75, 45.46], [-7.69, -3.13, 44.8], [-1.77, 6.98, 43.04], [-0.79, 4.12, 42.37], [-2.41, 1.4, 42.26], [-7.19, -2.29, 40.62], [-0.9, 8.44, 40.51], [-7.82, 1.11, 39.87], [-1.63, 2.43, 37.7], [-6.65, -1.36, 37.63], [-1.22, 7.7, 37.21], [-0.06, 4.56, 34.81], [-2.47, 0.7, 35.13], [-7.56, -3.63, 34.61]], "largest_force_eV_per_A": 0.051}, "notes_on_the_results": {"warnings": ["The comparison with measurements had no search of the whole zone, and took every spin–orbit shift from r²SCAN, so it doesn't test how the edges of InS and PbBr₂ are found here."]}, "run_times": ["structure search with the learned potential PET-MAD and D3 (128 atoms): 215 s on 16 vCPUs (AMD EPYC).", "r²SCAN+rVV10 potentials and edges of a bulk crystal in our DFT code, 2 runs (8 to 12 atoms): 5 to 10 s each on 16 vCPUs (AMD EPYC, Intel Xeon).", "HSE06 band edges of a bulk crystal in our DFT code, 2 runs (8 to 12 atoms): 8 to 11 s each on 16 vCPUs (AMD EPYC).", "r²SCAN+rVV10 relaxation of a slab in our DFT code, 3 runs (48 to 128 atoms): 37 to 268 s each on 16 vCPUs (Intel Xeon).", "r²SCAN+rVV10 single point of a slab in our DFT code, 3 runs (48 to 128 atoms): 45 to 323 s each on 16 vCPUs (Intel Xeon).", "HSE06 band edges of InS, at listed points and over the zone, in our DFT code (8 atoms): 11 s on 16 vCPUs (AMD EPYC).", "HSE06 band edges of PbBr₂, at listed points and over the zone, in our DFT code (12 atoms): 16 s on 16 vCPUs (AMD EPYC).", "HSE06 band edges of PbBr₂ over the zone, without and with spin–orbit coupling, each started from r²SCAN, in our DFT code (12 atoms): 86 s on 16 vCPUs (Intel Xeon)."]}